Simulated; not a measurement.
{"series": "Reactions with Zn(C2H5)2 in the gas: exchange of ligands, by its Zn–C2H5, at a precursor's F", "what_changes": "the precursor, which may be a fragment of one or the product of its earlier exchanges, and may never have been made", "about": "These values are gathered from the members' own records, and the series may have further members that aren't given here. A pair of members is compared in the methods that have both. The methods disagree on it if two put it in opposite orders, each by more than any stated margin, and it's otherwise too close to tell if one is within that margin. Signs are counted likewise. A percentage is null where the mean size is within the margin. Agreement between methods doesn't show that they're right.", "quantities": [{"quantity": "the reaction's enthalpy at 298 K, in kJ/mol", "methods_and_checks": ["Single points in def2-TZVPD in PySCF, on ωB97X-D3(BJ) structures (or in a few cases ωB97X-V's) that the learned potential OrbMol-v2 proposed, with harmonic thermal terms. Each is one reaction of free molecules in the gas, which was listed by rule, and the pair may react faster in another way. Against measurements on small molecules, ωB97M-V missed three of our five marks. Its reaction enthalpies are off by 7 kJ/mol on average (8%) in 27 cases with no transition metal, which passed, and by 20 (24%) in 14 with one, which missed. Its 16 rates of abstraction are off threefold on average, which passed. Its 12 other rates are off twentyfold, and their changes between like cases by 106%, which missed. The worst are its only two of transition metals: Ti(NMe2)4 with NH3 is ten million times too slow, for no known reason, and Fe(CO)4 with H2, which changes spin, 20,000 times too fast. Its 20 activation energies are off by 7 kJ/mol (42%), which missed. In that order CCSD(T), which lacks that Ti case, is off by 6%, 16%, elevenfold, eightfold and 21%. Four more cases have no calculated rate. Nearly all the rates are of silanes and germanes, and none is of Mo, W, Ru, Rh or Ir, nor of an exchange between centres, a silylation, an addition to an oxo or a transfer of O."], "members": [{"member": "Al(C2H5)2F + Zn(C2H5)2 → Al(C2H5)3 + Zn(C2H5)F", "ωB97M-V": 86.1, "PW6B95-D3(BJ)": 86.0, "PBE0-D3(BJ)": 83.9, "r²SCAN-D4": 86.0}, {"member": "Al(C2H5)F2 + Zn(C2H5)2 → Al(C2H5)2F + Zn(C2H5)F", "note": "Its own record has doubts.", "ωB97M-V": 74.9, "PW6B95-D3(BJ)": 74.3, "PBE0-D3(BJ)": 72.8, "r²SCAN-D4": 74.9}, {"member": "AlF3 + Zn(C2H5)2 → Al(C2H5)F2 + Zn(C2H5)F", "note": "Its own record has doubts.", "ωB97M-V": 47.9, "PW6B95-D3(BJ)": 46.8, "PBE0-D3(BJ)": 46.2, "r²SCAN-D4": 49.5}, {"member": "Ga(C2H5)2F + Zn(C2H5)2 → Ga(C2H5)3 + Zn(C2H5)F", "ωB97M-V": 13.6, "PW6B95-D3(BJ)": 15.7, "PBE0-D3(BJ)": 13.3, "r²SCAN-D4": 15.5}, {"member": "Ga(C2H5)F2 + Zn(C2H5)2 → Ga(C2H5)2F + Zn(C2H5)F", "note": "Its own record has doubts.", "ωB97M-V": -13.3, "PW6B95-D3(BJ)": -12.6, "PBE0-D3(BJ)": -12.5, "r²SCAN-D4": -12.8}, {"member": "GaF3 + Zn(C2H5)2 → Ga(C2H5)F2 + Zn(C2H5)F", "note": "Its own record has doubts.", "ωB97M-V": -60.9, "PW6B95-D3(BJ)": -62.4, "PBE0-D3(BJ)": -60.8, "r²SCAN-D4": -60.6}, {"member": "Hf(C2H5)2F2 + Zn(C2H5)2 → Hf(C2H5)3F + Zn(C2H5)F", "note": "Its own record has doubts.", "ωB97M-V": 121.9, "PW6B95-D3(BJ)": 118.1, "PBE0-D3(BJ)": 119.1, "r²SCAN-D4": 122.1}, {"member": "Hf(C2H5)F3 + Zn(C2H5)2 → Hf(C2H5)2F2 + Zn(C2H5)F", "ωB97M-V": 112.2, "PW6B95-D3(BJ)": 109.3, "PBE0-D3(BJ)": 110.7, "r²SCAN-D4": 113.2}, {"member": "HfF4 + Zn(C2H5)2 → Hf(C2H5)F3 + Zn(C2H5)F", "ωB97M-V": 98.9, "PW6B95-D3(BJ)": 95.9, "PBE0-D3(BJ)": 96.5, "r²SCAN-D4": 99.1}, {"member": "In(C2H5)2F + Zn(C2H5)2 → In(C2H5)3 + Zn(C2H5)F", "note": "Its own record has doubts.", "ωB97M-V": 6.7, "PW6B95-D3(BJ)": 10.0, "PBE0-D3(BJ)": 7.8, "r²SCAN-D4": 13.4}, {"member": "In(C2H5)F2 + Zn(C2H5)2 → In(C2H5)2F + Zn(C2H5)F", "note": "Its own record has doubts.", "ωB97M-V": -33.8, "PW6B95-D3(BJ)": -34.7, "PBE0-D3(BJ)": -34.0, "r²SCAN-D4": -33.6}, {"member": "InF3 + Zn(C2H5)2 → In(C2H5)F2 + Zn(C2H5)F", "note": "Its own record has doubts.", "ωB97M-V": -84.4, "PW6B95-D3(BJ)": -88.8, "PBE0-D3(BJ)": -86.9, "r²SCAN-D4": -85.7}, {"member": "IrF6 + Zn(C2H5)2 → Ir(C2H5)F5 + Zn(C2H5)F (IrF6 as a quartet) (Ir(C2H5)F5 as a quartet)", "note": "Its own record has doubts.", "ωB97M-V": -148.5, "PW6B95-D3(BJ)": -146.4, "PBE0-D3(BJ)": -138.1, "r²SCAN-D4": -128.9}, {"member": "MoF5 + Zn(C2H5)2 → Mo(C2H5)F4 + Zn(C2H5)F", "ωB97M-V": -50.9, "PW6B95-D3(BJ)": -54.4, "PBE0-D3(BJ)": -50.4, "r²SCAN-D4": -43.8}, {"member": "MoF6 + Zn(C2H5)2 → Mo(C2H5)F5 + Zn(C2H5)F", "ωB97M-V": -17.0, "PW6B95-D3(BJ)": -21.5, "PBE0-D3(BJ)": -12.3, "r²SCAN-D4": 2.9}, {"member": "MoO2F2 + Zn(C2H5)2 → MoO2(C2H5)F + Zn(C2H5)F", "note": "Its own record has doubts.", "ωB97M-V": -2.2, "PW6B95-D3(BJ)": -5.0, "PBE0-D3(BJ)": -3.4, "r²SCAN-D4": 3.6}, {"member": "MoOF4 + Zn(C2H5)2 → MoO(C2H5)F3 + Zn(C2H5)F", "ωB97M-V": -14.4, "PW6B95-D3(BJ)": -16.5, "PBE0-D3(BJ)": -12.0, "r²SCAN-D4": -1.8}, {"member": "Nb(C2H5)F4 + Zn(C2H5)2 → Nb(C2H5)2F3 + Zn(C2H5)F", "note": "Its own record has doubts.", "ωB97M-V": 44.1, "PW6B95-D3(BJ)": 39.1, "PBE0-D3(BJ)": 42.8, "r²SCAN-D4": 47.0}, {"member": "NbF5 + Zn(C2H5)2 → Nb(C2H5)F4 + Zn(C2H5)F", "ωB97M-V": 32.6, "PW6B95-D3(BJ)": 28.5, "PBE0-D3(BJ)": 32.1, "r²SCAN-D4": 37.8}, {"member": "ReF6 + Zn(C2H5)2 → Re(C2H5)F5 + Zn(C2H5)F", "note": "Its own record has doubts.", "ωB97M-V": -46.0, "PW6B95-D3(BJ)": -48.8, "PBE0-D3(BJ)": -42.5, "r²SCAN-D4": -34.6}, {"member": "Ru(C2H5)F4 + Zn(C2H5)2 → Ru(C2H5)2F3 + Zn(C2H5)F (Ru(C2H5)F4 as a quartet) (Ru(C2H5)2F3 as a quartet)", "note": "Its own record has doubts.", "ωB97M-V": -67.0, "PW6B95-D3(BJ)": -67.7, "PBE0-D3(BJ)": -66.5, "r²SCAN-D4": -58.5}, {"member": "RuF5 + Zn(C2H5)2 → Ru(C2H5)F4 + Zn(C2H5)F (RuF5 as a quartet) (Ru(C2H5)F4 as a quartet)", "note": "Its own record has doubts.", "ωB97M-V": -248.1, "PW6B95-D3(BJ)": -245.9, "PBE0-D3(BJ)": -237.6, "r²SCAN-D4": -221.3}, {"member": "RuO(C2H5)F3 + Zn(C2H5)2 → RuO(C2H5)2F2 + Zn(C2H5)F", "ωB97M-V": -143.1, "PW6B95-D3(BJ)": -147.9, "PBE0-D3(BJ)": -141.7, "r²SCAN-D4": -131.8}, {"member": "RuOF4 + Zn(C2H5)2 → RuO(C2H5)F3 + Zn(C2H5)F", "note": "Its own record has doubts.", "ωB97M-V": -183.7, "PW6B95-D3(BJ)": -184.5, "PBE0-D3(BJ)": -176.7, "r²SCAN-D4": -163.4}, {"member": "SiF2(CH2CH3)2 + Zn(C2H5)2 → SiF(CH2CH3)3 + Zn(C2H5)F", "ωB97M-V": 38.9, "PW6B95-D3(BJ)": 38.8, "PBE0-D3(BJ)": 35.9, "r²SCAN-D4": 39.4}, {"member": "SiF3CH2CH3 + Zn(C2H5)2 → SiF2(CH2CH3)2 + Zn(C2H5)F", "ωB97M-V": 31.7, "PW6B95-D3(BJ)": 31.5, "PBE0-D3(BJ)": 29.1, "r²SCAN-D4": 32.6}, {"member": "SiF4 + Zn(C2H5)2 → SiF3CH2CH3 + Zn(C2H5)F", "ωB97M-V": 9.2, "PW6B95-D3(BJ)": 8.9, "PBE0-D3(BJ)": 7.1, "r²SCAN-D4": 10.5}, {"member": "Ta(C2H5)F4 + Zn(C2H5)2 → Ta(C2H5)2F3 + Zn(C2H5)F", "note": "Its own record has doubts.", "ωB97M-V": 61.5, "PW6B95-D3(BJ)": 57.4, "PBE0-D3(BJ)": 58.6, "r²SCAN-D4": 61.4}, {"member": "TaF5 + Zn(C2H5)2 → Ta(C2H5)F4 + Zn(C2H5)F", "ωB97M-V": 43.0, "PW6B95-D3(BJ)": 39.1, "PBE0-D3(BJ)": 41.6, "r²SCAN-D4": 45.7}, {"member": "Ti(C2H5)2F2 + Zn(C2H5)2 → Ti(C2H5)3F + Zn(C2H5)F", "ωB97M-V": 107.3, "PW6B95-D3(BJ)": 104.8, "PBE0-D3(BJ)": 106.6, "r²SCAN-D4": 109.0}, {"member": "Ti(C2H5)F3 + Zn(C2H5)2 → Ti(C2H5)2F2 + Zn(C2H5)F", "ωB97M-V": 89.3, "PW6B95-D3(BJ)": 86.7, "PBE0-D3(BJ)": 90.2, "r²SCAN-D4": 94.3}, {"member": "TiF4 + Zn(C2H5)2 → Ti(C2H5)F3 + Zn(C2H5)F", "ωB97M-V": 61.0, "PW6B95-D3(BJ)": 58.8, "PBE0-D3(BJ)": 63.4, "r²SCAN-D4": 68.8}, {"member": "WF6 + Zn(C2H5)2 → W(C2H5)F5 + Zn(C2H5)F", "ωB97M-V": 38.5, "PW6B95-D3(BJ)": 33.6, "PBE0-D3(BJ)": 38.3, "r²SCAN-D4": 45.3}, {"member": "WO(C2H5)F3 + Zn(C2H5)2 → WO(C2H5)2F2 + Zn(C2H5)F", "note": "Its own record has doubts.", "ωB97M-V": 22.3, "PW6B95-D3(BJ)": 18.2, "PBE0-D3(BJ)": 20.0, "r²SCAN-D4": 24.9}, {"member": "WOF4 + Zn(C2H5)2 → WO(C2H5)F3 + Zn(C2H5)F", "note": "Its own record has doubts.", "ωB97M-V": 8.6, "PW6B95-D3(BJ)": 6.6, "PBE0-D3(BJ)": 8.6, "r²SCAN-D4": 15.6}, {"member": "Zr(C2H5)F3 + Zn(C2H5)2 → Zr(C2H5)2F2 + Zn(C2H5)F", "ωB97M-V": 114.1, "PW6B95-D3(BJ)": 109.7, "PBE0-D3(BJ)": 111.8, "r²SCAN-D4": 113.6}, {"member": "ZrF4 + Zn(C2H5)2 → Zr(C2H5)F3 + Zn(C2H5)F", "ωB97M-V": 102.6, "PW6B95-D3(BJ)": 98.7, "PBE0-D3(BJ)": 99.7, "r²SCAN-D4": 101.9}], "agreement": {"margin": 4.0, "all methods": {"on_each_member's_sign": {"agree": 34, "disagree": 0, "too_close_to_tell": 3}, "on_each_pair's_order": {"agree": 638, "disagree": 3, "too_close_to_tell": 25}}, "PW6B95-D3(BJ) against ωB97M-V": {"on_each_member's_sign": {"agree": 36, "disagree": 0, "too_close_to_tell": 1}, "on_each_pair's_order": {"agree": 647, "disagree": 0, "too_close_to_tell": 19}, "mean_difference": -2.01, "mean_absolute_difference_as_percent_of_the_mean_size": 3.8, "mean_absolute_difference_in_changes_between_members_as_percent_of_their_mean_size": 2.7}, "PBE0-D3(BJ) against ωB97M-V": {"on_each_member's_sign": {"agree": 36, "disagree": 0, "too_close_to_tell": 1}, "on_each_pair's_order": {"agree": 649, "disagree": 0, "too_close_to_tell": 17}, "mean_difference": 0.192, "mean_absolute_difference_as_percent_of_the_mean_size": 3.4, "mean_absolute_difference_in_changes_between_members_as_percent_of_their_mean_size": 3.5}, "r²SCAN-D4 against ωB97M-V": {"on_each_member's_sign": {"agree": 34, "disagree": 0, "too_close_to_tell": 3}, "on_each_pair's_order": {"agree": 642, "disagree": 0, "too_close_to_tell": 24}, "mean_difference": 5.34, "mean_absolute_difference_as_percent_of_the_mean_size": 8.2, "mean_absolute_difference_in_changes_between_members_as_percent_of_their_mean_size": 7.4}}}, {"quantity": "the enthalpy of the fastest path's highest saddle over the free reactants at 298 K, in kJ/mol", "methods_and_checks": ["Single points in def2-TZVPD in PySCF, on ωB97X-D3(BJ) structures (or in a few cases ωB97X-V's) that the learned potential OrbMol-v2 proposed, with harmonic thermal terms. Each is one reaction of free molecules in the gas, which was listed by rule, and the pair may react faster in another way. Against measurements on small molecules, ωB97M-V missed three of our five marks. Its reaction enthalpies are off by 7 kJ/mol on average (8%) in 27 cases with no transition metal, which passed, and by 20 (24%) in 14 with one, which missed. Its 16 rates of abstraction are off threefold on average, which passed. Its 12 other rates are off twentyfold, and their changes between like cases by 106%, which missed. The worst are its only two of transition metals: Ti(NMe2)4 with NH3 is ten million times too slow, for no known reason, and Fe(CO)4 with H2, which changes spin, 20,000 times too fast. Its 20 activation energies are off by 7 kJ/mol (42%), which missed. In that order CCSD(T), which lacks that Ti case, is off by 6%, 16%, elevenfold, eightfold and 21%. Four more cases have no calculated rate. Nearly all the rates are of silanes and germanes, and none is of Mo, W, Ru, Rh or Ir, nor of an exchange between centres, a silylation, an addition to an oxo or a transfer of O."], "members": [{"member": "AlF3 + Zn(C2H5)2 → Al(C2H5)F2 + Zn(C2H5)F", "note": "Its own record has doubts.", "ωB97M-V": -92.8, "PW6B95-D3(BJ)": -99.9, "PBE0-D3(BJ)": -92.6, "r²SCAN-D4": -99.2}, {"member": "In(C2H5)2F + Zn(C2H5)2 → In(C2H5)3 + Zn(C2H5)F", "note": "Its own record has doubts.", "ωB97M-V": -59.7, "PW6B95-D3(BJ)": -57.1, "PBE0-D3(BJ)": -52.4, "r²SCAN-D4": -56.7}, {"member": "In(C2H5)F2 + Zn(C2H5)2 → In(C2H5)2F + Zn(C2H5)F", "note": "Its own record has doubts.", "ωB97M-V": -54.0, "PW6B95-D3(BJ)": -52.4, "PBE0-D3(BJ)": -44.9, "r²SCAN-D4": -59.0}, {"member": "IrF6 + Zn(C2H5)2 → Ir(C2H5)F5 + Zn(C2H5)F (IrF6 as a quartet) (Ir(C2H5)F5 as a quartet)", "note": "Its own record has doubts.", "ωB97M-V": -138.2, "PW6B95-D3(BJ)": -131.1, "PBE0-D3(BJ)": -103.4, "r²SCAN-D4": -89.2}, {"member": "MoF6 + Zn(C2H5)2 → Mo(C2H5)F5 + Zn(C2H5)F", "ωB97M-V": 35.8, "PW6B95-D3(BJ)": 20.4, "PBE0-D3(BJ)": 32.8, "r²SCAN-D4": 18.5}, {"member": "MoO2F2 + Zn(C2H5)2 → MoO2(C2H5)F + Zn(C2H5)F", "note": "Its own record has doubts.", "ωB97M-V": -7.8, "PW6B95-D3(BJ)": -12.5, "PBE0-D3(BJ)": -7.5, "r²SCAN-D4": -15.0}, {"member": "Nb(C2H5)F4 + Zn(C2H5)2 → Nb(C2H5)2F3 + Zn(C2H5)F", "note": "Its own record has doubts.", "ωB97M-V": -11.8, "PW6B95-D3(BJ)": -14.5, "PBE0-D3(BJ)": -5.6, "r²SCAN-D4": -15.3}, {"member": "ReF6 + Zn(C2H5)2 → Re(C2H5)F5 + Zn(C2H5)F", "note": "Its own record has doubts.", "ωB97M-V": 38.8, "PW6B95-D3(BJ)": 28.3, "PBE0-D3(BJ)": 37.8, "r²SCAN-D4": 23.7}, {"member": "Ru(C2H5)F4 + Zn(C2H5)2 → Ru(C2H5)2F3 + Zn(C2H5)F (Ru(C2H5)F4 as a quartet) (Ru(C2H5)2F3 as a quartet)", "note": "Its own record has doubts.", "ωB97M-V": -34.3, "PW6B95-D3(BJ)": -34.9, "PBE0-D3(BJ)": -29.2, "r²SCAN-D4": -38.1}, {"member": "RuOF4 + Zn(C2H5)2 → RuO(C2H5)F3 + Zn(C2H5)F", "note": "Its own record has doubts.", "ωB97M-V": -15.2, "PW6B95-D3(BJ)": -26.2, "PBE0-D3(BJ)": -15.1, "r²SCAN-D4": -35.5}, {"member": "SiF2(CH2CH3)2 + Zn(C2H5)2 → SiF(CH2CH3)3 + Zn(C2H5)F", "ωB97M-V": 102.9, "PW6B95-D3(BJ)": 98.3, "PBE0-D3(BJ)": 105.9, "r²SCAN-D4": 99.1}, {"member": "SiF3CH2CH3 + Zn(C2H5)2 → SiF2(CH2CH3)2 + Zn(C2H5)F", "ωB97M-V": 97.4, "PW6B95-D3(BJ)": 93.9, "PBE0-D3(BJ)": 100.6, "r²SCAN-D4": 93.3}, {"member": "SiF4 + Zn(C2H5)2 → SiF3CH2CH3 + Zn(C2H5)F", "ωB97M-V": 73.9, "PW6B95-D3(BJ)": 68.6, "PBE0-D3(BJ)": 75.1, "r²SCAN-D4": 69.4}, {"member": "TiF4 + Zn(C2H5)2 → Ti(C2H5)F3 + Zn(C2H5)F", "ωB97M-V": 15.7, "PW6B95-D3(BJ)": 10.4, "PBE0-D3(BJ)": 18.1, "r²SCAN-D4": 7.8}, {"member": "WF6 + Zn(C2H5)2 → W(C2H5)F5 + Zn(C2H5)F", "ωB97M-V": 58.3, "PW6B95-D3(BJ)": 48.1, "PBE0-D3(BJ)": 59.6, "r²SCAN-D4": 47.4}, {"member": "WO(C2H5)F3 + Zn(C2H5)2 → WO(C2H5)2F2 + Zn(C2H5)F", "note": "Its own record has doubts.", "ωB97M-V": -5.0, "PW6B95-D3(BJ)": -9.6, "PBE0-D3(BJ)": -0.8, "r²SCAN-D4": -9.2}, {"member": "WOF4 + Zn(C2H5)2 → WO(C2H5)F3 + Zn(C2H5)F", "note": "Its own record has doubts.", "ωB97M-V": 2.3, "PW6B95-D3(BJ)": -2.6, "PBE0-D3(BJ)": 11.3, "r²SCAN-D4": 3.0}], "agreement": {"margin": 4.0, "all methods": {"on_each_member's_sign": {"agree": 15, "disagree": 0, "too_close_to_tell": 2}, "on_each_pair's_order": {"agree": 129, "disagree": 1, "too_close_to_tell": 6}}, "PW6B95-D3(BJ) against ωB97M-V": {"on_each_member's_sign": {"agree": 16, "disagree": 0, "too_close_to_tell": 1}, "on_each_pair's_order": {"agree": 132, "disagree": 0, "too_close_to_tell": 4}, "mean_difference": -4.65, "mean_absolute_difference_as_percent_of_the_mean_size": 12.1, "mean_absolute_difference_in_changes_between_members_as_percent_of_their_mean_size": 8.2}, "PBE0-D3(BJ) against ωB97M-V": {"on_each_member's_sign": {"agree": 15, "disagree": 0, "too_close_to_tell": 2}, "on_each_pair's_order": {"agree": 132, "disagree": 0, "too_close_to_tell": 4}, "mean_difference": 4.91, "mean_absolute_difference_as_percent_of_the_mean_size": 10.8, "mean_absolute_difference_in_changes_between_members_as_percent_of_their_mean_size": 9.8}, "r²SCAN-D4 against ωB97M-V": {"on_each_member's_sign": {"agree": 16, "disagree": 0, "too_close_to_tell": 1}, "on_each_pair's_order": {"agree": 129, "disagree": 1, "too_close_to_tell": 6}, "mean_difference": -3.61, "mean_absolute_difference_as_percent_of_the_mean_size": 19.8, "mean_absolute_difference_in_changes_between_members_as_percent_of_their_mean_size": 16.8}}}]}